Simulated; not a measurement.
{"formula": "FrAtCl2", "space_group": "R-3m", "property": "orbital make-up of the electronic states", "method": {"name": "r²SCAN+rVV10, with Löwdin's projections of the states", "program": "our DFT code", "known_error": "In our tests on 61 crystals, our DFT code and VASP agreed within 0.05 eV on a centre and 1 point on a share nine times in ten, but another choice of orbitals often changes a share by 10 to 60% of itself, and typically moves a centre by 0.1 eV, or by 0.3 for an early metal's d and 0.7 for a metal's p."}, "notes": ["Our DFT code projects the states on free atoms' orbitals, made orthogonal by Löwdin's method, and our own script averages over energy, so counts and shares are approximate.", "A shell's centre is the mean energy of the middle 80% of its filled states, over all its element's atoms, and its marks are the means around their 10% and 90% points. Its count includes its share of the bonds, so a formally empty shell has one too.", "Energies are from the valence-band top, and states are counted down to −17 eV. A shell may have gaps between its marks, so its centre is a mean and needn't be a level. Weight in a distant band can pull a mark far out, and the centre too.", "The shares of the highest filled and the lowest empty state are means over any states that are degenerate with them. Those within 0.3 eV can differ, since a flatter band nearby can outweigh that state.", "The rest of the states lies in shells that aren't named, such as most elements' outer s, or in no orbital, as between the atoms. Most metals' empty p shells aren't projected on, so their neighbours' counts and shares take in part of that weight.", "These states are calculated without spin–orbit coupling, which would split At 6p.", "The remaining notes are on the crystal's structure and ground state.", "Nearly all the compounds of At and Fr from which the hull is built are copies of like elements' compounds, so a missing competing phase is likelier than usual.", "Spin–orbit coupling, left out unless a result names it, is strong in At. In our r²SCAN tests it raised four astatides' formation energies by 0.2 eV per At atom, lowered KAtF₄'s by as much, and narrowed the astatides' gaps by up to 0.9 eV.", "The gap of a halide in r²SCAN+rVV10 is typically 25 to 35% too narrow, by our tests.", "With spin–orbit coupling a gap in r²SCAN+rVV10 is usually too narrow, so it needn't be nearer the real one than the gap without."], "structure": {"cell": {"a": 6.352, "c": 12.566}, "sites": [["Fr", "3a", 0, 0, 0], ["At", "3b", 0, 0, 0.5], ["Cl", "6c", 0, 0, 0.2907]], "relaxed_in": "r²SCAN+rVV10", "starting_structure": "a guess, made by putting other elements into another crystal's structure, with its cell estimated from like compounds, by learned potentials and a fit to DFT's volumes"}, "values": {"filled_shells": {"At 6p": {"electrons_per_atom": 4.7, "centre_eV": -1.65, "lower_mark_eV": -4.9, "upper_mark_eV": -0.2}, "Cl 3p": {"electrons_per_atom": 5.5, "centre_eV": -2.38, "lower_mark_eV": -4.3, "upper_mark_eV": -1.2}}, "shares_within_0.3_eV_of_the_valence_band_top_percent": {"At 6p": 67, "Cl 3p": 32, "the rest": 1}, "shares_within_0.3_eV_of_the_conduction_band_bottom_percent": {"At 6p": 56, "Cl 3p": 33, "the rest": 11}, "shares_of_the_highest_filled_state_percent": {"At 6p": 67, "Cl 3p": 32}, "shares_of_the_lowest_empty_state_percent": {"At 6p": 49, "Cl 3p": 28, "the rest": 22}}, "ground_state": {"method": "r²SCAN+rVV10", "program": "our DFT code", "energy_above_hull_meV_per_atom": 0, "magnetic_order": "none"}, "run_times": {"this_property": ["Our DFT code, r²SCAN+rVV10 single point with density of states (4 atoms, 5×5×5 k-mesh, 11×11×11 k-mesh for the density of states): 27 s on 4 vCPUs (Intel Xeon)."]}}